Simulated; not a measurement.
{"subject": "Segregation of Ni to the Σ3 (111)[1-10] symmetric tilt boundary of Mo (bcc)", "series": ["Guests at the Σ3 (111)[1-10] symmetric tilt boundary of Mo (bcc), in which the guest changes", "Ni at the grain boundaries of Mo (bcc), in which the boundary changes", "Ni at the Σ3 (111)[1-10] symmetric tilt boundary of bcc metals, in which the host changes"], "method": "Plane-wave PAW r²SCAN, at a cutoff of 480 eV, with no spin–orbit coupling, zero-point energy or entropy. The periodic cell has 120 sites and one guest for every 0.69 nm² of the boundary, 8.9 Å from its images. Its size is fixed, and its second boundary, whose atoms are held, is 13.9 Å away. The learned potential PET-MAD proposed forms at the boundary from 24 starts. r²SCAN relaxed 6 of those forms, mostly the likeliest to be lowest. The perfect crystal, in a cell of 128 sites, was searched likewise. The starts had the guest both on sites and in holes, and an atom that it replaces goes to the perfect crystal. The boundary has more symmetry than the whole cell, so some of the forms that were relaxed may be near copies. Only the lowest of any that match is listed. A guest beside a vacancy wasn't tried, and a large one may lie lower there. Relaxations ran to 0.015 eV/Å, looser than the program's default, on 6 k-points with a Gaussian smearing of 0.25 eV. Each energy is a single point on 30 k-points, at a smearing of 0.15 eV, with a search for lower electronic states, extrapolated to no smearing. In those the program solves a few k-points and interpolates to the rest, which isn't its default, and the search's trials take a coarser mesh. The other cells' meshes are about as dense. The other methods are such single points on r²SCAN's lowest structures, scaled to their own volume of Mo: PBEsol (360 eV, lengths × 0.9932) and RPBE (360 eV, lengths × 1.008). Neighbours are an element's atoms up to 1.25 times as far as its nearest. A segregation energy is a form's energy less that of the guest's lowest form in the perfect crystal, so a negative one means that the boundary binds it. Whether the guest would dissolve or precipitate isn't tested.", "known_errors": "In our tests on 14 cases in metals, twice the area moved the lowest segregation energy by 0.04 eV on average (6% of the mean size, and at most 0.20 eV), and the change in the work of separation by 0.05 eV on average (5% of the mean size, and at most 0.39 eV). Harder searches on other potentials found a form over 0.05 eV lower, in the bulk or at the boundary, in none of 40 random cases, and on the faces in 1 of 40.", "lab_check": "This sort missed its lab check, of segregation energies in metals. Differences between guests' enthalpies in one metal were off by 0.43 eV, or 139% of their measured size. The median of three of our higher-energy boundaries stood for a polycrystal. Ours is the lowest site's energy at 0 K, while a measurement is made hot, and averages over many sites.", "clean_boundary": {"method": "r²SCAN", "crystal": "bcc", "sigma": 3, "disorientation_deg": 60.0, "energy_J_m2": 2.026, "excess_volume_A": 0.26, "work_of_separation_J_m2": 4.41, "roomiest_hole_radius_A": 2.1, "roomiest_hole_radius_in_the_bulk_A": 1.76, "repeat_in_coincidence_cells": 1, "found_by": "A search of 2,861 trials on interatomic potentials, ranked by the learned PET-MAD, varied the grains' slide, the boundary's number of atoms and its repeat, at the crystal's composition. r²SCAN relaxed the lowest candidates, and this is the lowest of those that ended soundly, or the simplest that ties with it. Another form lies within 3% of its energy."}, "in_the_perfect_crystal": [{"form": "in place of Mo", "r²SCAN": {"site_without_the_guest": {"neighbours": "14 Mo at a mean 2.91 Å", "Voronoi_volume_A3": 15.6}, "guest_to_neighbours_A": {"Mo": [2.73, 2.73, 2.73, 2.73, 2.73, 2.74, 2.74, 2.74, 3.09, 3.09, 3.1, 3.1, 3.1, 3.1]}, "guest_Voronoi_volume_A3": 15.5, "largest_move_of_the_host_A": 0.06, "guest_Bader_charge_e": -0.45}}], "at_the_boundary": [{"form": "in place of Mo, 1.2 Å from the plane (the tightest site)", "r²SCAN": {"site_without_the_guest": {"neighbours": "10 Mo at a mean 2.77 Å", "Voronoi_volume_A3": 15.4}, "guest_to_neighbours_A": {"Mo": [2.4, 2.42, 2.57, 2.58, 2.58, 2.81, 2.87, 2.87, 2.9, 2.92]}, "guest_Voronoi_volume_A3": 14.2, "largest_move_of_the_host_A": 0.23, "guest_Bader_charge_e": -0.77, "segregation_energy_eV": -1.59}}, {"form": "interstitial, on the plane", "r²SCAN": {"nearest_site_of_the_clean_cell_A": 1.92, "guest_to_neighbours_A": {"Mo": [2.26, 2.26, 2.6, 2.6, 2.61, 2.79, 2.79]}, "guest_Voronoi_volume_A3": 13.2, "largest_move_of_the_host_A": 0.34, "guest_Bader_charge_e": -0.74, "segregation_energy_eV": -1.31}}, {"form": "in place of Mo, on the plane (the roomiest site)", "r²SCAN": {"site_without_the_guest": {"neighbours": "14 Mo at a mean 3.00 Å", "Voronoi_volume_A3": 18.1}, "guest_to_neighbours_A": {"Mo": [2.72, 2.73, 2.81, 2.81, 2.82, 2.84, 2.98, 3.03, 3.03, 3.06, 3.17, 3.21, 3.26, 3.27]}, "guest_Voronoi_volume_A3": 17.7, "largest_move_of_the_host_A": 0.06, "guest_Bader_charge_e": -0.42, "segregation_energy_eV": -0.62}}, {"form": "in place of Mo, 1.9 Å from the plane", "r²SCAN": {"site_without_the_guest": {"neighbours": "13 Mo at a mean 2.94 Å", "Voronoi_volume_A3": 17.0}, "guest_to_neighbours_A": {"Mo": [2.63, 2.65, 2.66, 2.66, 2.71, 2.71, 2.72, 3.06, 3.06, 3.07, 3.15, 3.23]}, "guest_Voronoi_volume_A3": 16.4, "largest_move_of_the_host_A": 0.07, "guest_Bader_charge_e": -0.47, "segregation_energy_eV": -0.34}}], "lowest_form": {"segregation_energy_eV": {"r²SCAN": -1.59, "PBEsol": -1.49, "RPBE": -1.35}, "agreement": "The methods agree on the sign. In r²SCAN, PBEsol and RPBE the boundary binds the guest. They span 0.24 eV, or 15% of the largest."}, "cohesion": {"method": "The cell is parted at the weakest cut that was found for the clean boundary (others may be as weak) by 13 Å of vacuum, with a dipole correction, and relaxed. The change in the work of separation is the guest's energy on the faces less that in its lowest form at the boundary (Rice and Wang's measure), so a positive one strengthens it and a negative one embrittles it. This is ideal brittle parting, with no plasticity, and it matters only as far as the guest gathers there. r²SCAN relaxed 3 of the potential's forms on the faces.", "lab_check": "This sort passed its lab check, of the sign of a guest's effect on cohesion in metals. Most of those measurements are loose, and the size of the change is unchecked.", "with_the_guest_in_its_lowest_form_on_or_just_under_either_face": {"form": "added, 0.7 Å beyond the outermost plane of a face", "r²SCAN": {"guest_to_neighbours_A": {"Mo": [2.29, 2.66, 2.66, 2.66]}, "largest_move_of_the_host_A": 0.17, "guest_Bader_charge_e": -0.55, "change_in_work_function_eV": 0.16, "segregation_energy_eV": -1.23}, "change_in_work_of_separation_eV_per_guest": {"r²SCAN": 0.36, "PBEsol": 0.32, "RPBE": 0.17}, "at_this_coverage": {"r²SCAN": {"J_m2": 0.08, "percent_of_the_clean_work": 1.9}}, "agreement": "The methods agree on the sign. In r²SCAN, PBEsol and RPBE it raises the work of separation of the boundary. They span 0.19 eV, or 53% of the largest."}, "with_the_guest_left_where_that_cut_finds_it": {"form": "in place of Mo, 0.2 Å beneath the outermost plane of a face", "r²SCAN": {"site_without_the_guest": {"neighbours": "7 Mo at a mean 2.76 Å"}, "guest_to_neighbours_A": {"Mo": [2.33, 2.65, 2.65, 2.66, 2.86, 2.87, 2.87]}, "largest_move_of_the_host_A": 0.08, "guest_Bader_charge_e": -0.52, "change_in_work_function_eV": 0.06, "segregation_energy_eV": -1.18}, "change_in_work_of_separation_eV_per_guest": {"r²SCAN": 0.41, "PBEsol": 0.35, "RPBE": 0.21}, "at_this_coverage": {"r²SCAN": {"J_m2": 0.1, "percent_of_the_clean_work": 2.2}}, "agreement": "The methods agree on the sign. In r²SCAN, PBEsol and RPBE it raises the work of this parting, which isn't the easiest. They span 0.20 eV, or 49% of the largest."}}, "structure": {"about": "The lowest form at the boundary, relaxed in r²SCAN, in Å, from the guest outwards. The boundary is normal to z.", "cell": [[8.912, 0.0, 0.0], [4.456, 7.718, 0.0], [0.0, 0.0, 27.811]], "atoms": "Ni 0.00 0.00 0.00; Mo 0.09 -0.19 2.39; Mo 0.00 0.03 -2.42; Mo 0.00 -2.53 -0.42; Mo -2.19 1.30 -0.37; Mo 2.19 1.31 -0.38; Mo 0.05 2.42 1.43; Mo 2.18 -1.22 -1.40; Mo -2.19 -1.22 -1.39; Mo 0.00 2.55 -1.38; Mo -2.15 -1.38 1.41; Mo 2.28 -1.39 1.41; Mo -2.10 1.04 3.31; Mo -0.01 -2.53 -3.25; Mo 2.21 1.32 -3.25; Mo 2.31 1.04 3.29; Mo -2.22 1.32 -3.25; Mo 0.11 -2.76 3.25; Mo 2.21 -3.83 0.19; Mo -2.22 -3.83 0.19; Mo 4.45 0.04 0.19; Mo 0.11 2.32 4.24; Mo 2.23 -1.26 -4.15; Mo -2.24 -1.26 -4.15; Mo 0.00 2.62 -4.15; Mo -2.09 3.60 2.60; Mo -2.10 -1.52 4.22; Mo 2.23 -3.84 -2.34; Mo 2.32 3.61 2.60; Mo -2.23 -3.84 -2.34; Mo 4.45 0.03 -2.34; Mo 2.32 -1.51 4.21; Mo -4.34 -0.25 2.60; Mo 0.00 0.03 -5.09; Mo 0.11 -0.23 5.14; Mo -4.45 -2.55 -0.45; Mo 4.51 2.47 1.44; Mo 4.45 2.61 -1.44; Mo -4.46 -2.54 -3.22; Mo -4.35 -2.79 3.32; Mo 0.00 -2.54 -5.98; Mo -2.11 1.05 6.06; Mo 2.22 1.32 -5.98; Mo -2.23 1.32 -5.98; Mo 2.33 1.05 6.06; Mo 4.45 2.61 -4.14; Mo 4.56 2.34 4.24; Mo -2.13 3.63 5.17; Mo 0.11 -2.80 6.06; Mo 2.22 -3.82 -5.07; Mo -2.23 -3.82 -5.07; Mo 2.34 3.63 5.17; Mo 4.45 0.03 -5.07; Mo -4.35 -0.23 5.18; Mo 0.11 2.34 6.96; Mo 2.22 -1.25 -6.90; Mo -2.24 -1.25 -6.90; Mo -0.01 2.61 -6.90; Mo -2.12 -1.52 6.96; Mo 2.33 -1.52 6.96; Mo -0.01 0.03 -7.81; Mo -4.46 -2.54 -5.98; Mo 0.11 -0.23 7.88; Mo -4.35 -2.80 6.06; Mo 4.45 2.60 -6.90; Mo 4.56 2.34 6.97; Mo -2.12 3.62 7.89; Mo 2.22 -3.82 -7.80; Mo -2.23 -3.82 -7.80; Mo 4.45 0.04 -7.80; Mo 2.34 3.63 7.89; Mo -4.35 -0.23 7.89; Mo 0.00 -2.54 -8.71; Mo 2.23 1.32 -8.71; Mo -2.23 1.31 -8.71; Mo -2.12 1.05 8.80; Mo 2.34 1.05 8.80; Mo 0.11 -2.81 8.80; Mo 2.22 -1.25 -9.63; Mo -2.24 -1.25 -9.63; Mo -0.01 2.61 -9.63; Mo 0.11 2.33 9.72; Mo -2.12 -1.52 9.72; Mo -4.46 -2.54 -8.70; Mo 2.33 -1.52 9.72; Mo -4.35 -2.81 8.80; Mo 0.00 0.02 -10.58; Mo 0.11 -0.24 10.63; Mo 4.45 2.61 -9.63; Mo 4.56 2.34 9.72; Mo -2.12 3.62 10.63; Mo 2.34 3.62 10.63; Mo 2.22 -3.83 -10.58; Mo -2.23 -3.83 -10.58; Mo 4.45 0.02 -10.58; Mo -4.35 -0.24 10.63; Mo -0.01 -2.54 -11.29; Mo 2.22 1.32 -11.29; Mo -2.23 1.32 -11.29; Mo -2.12 1.06 11.52; Mo 2.33 1.06 11.52; Mo 0.11 -2.80 11.52; Mo -4.46 -2.54 -11.29; Mo -4.35 -2.80 11.52; Mo 0.11 2.34 12.45; Mo -2.12 -1.52 12.45; Mo 0.05 2.47 -12.50; Mo -2.18 -1.38 -12.50; Mo 2.33 -1.52 12.45; Mo 2.28 -1.38 -12.50; Mo 0.10 -0.22 13.40; Mo 4.56 2.34 12.45; Mo 4.51 2.47 -12.50; Mo -2.12 1.05 -13.71; Mo 2.33 1.05 -13.71; Mo 0.11 -2.80 -13.71; Mo -2.13 3.63 13.40; Mo 2.33 3.63 13.40; Mo -4.35 -0.22 13.40; Mo -4.35 -2.80 -13.71"}, "run_times": ["relaxations with the learned potential PET-MAD, which propose the guest's sites, 3 runs (120 to 128 atoms): 45 to 167 s each on 16 vCPUs (AMD EPYC, Intel Xeon).", "r²SCAN relaxation, 3 runs (120 to 128 atoms): 139 to 433 s each on 8 vCPUs (AMD EPYC).", "r²SCAN relaxation, in which at least one calculation stopped for want of memory, 8 runs: 225 to 424 s each on 8 vCPUs (AMD EPYC).", "r²SCAN relaxation, 5 runs (120 to 128 atoms): 16 to 32 s each on one H200.", "r²SCAN relaxation (129 atoms): 16 s on one H100.", "r²SCAN single point, with a search for lower electronic states, in the DFT code, 3 runs (120 to 128 atoms): 37 to 43 s each on one H100.", "r²SCAN single point, with a search for lower electronic states, in the DFT code, 7 runs (120 to 128 atoms): 36 to 65 s each on one H200.", "PBEsol stresses of the perfect crystal, for its lattice, in the DFT code (1 atoms): 5 s on 16 vCPUs (AMD EPYC).", "PBEsol single point, with a search for lower electronic states, in the DFT code, 2 runs (120 to 128 atoms): 26 to 30 s each on one H200.", "PBEsol single point, with a search for lower electronic states, in the DFT code, 2 runs (120 to 128 atoms): 22 to 24 s each on one H100.", "RPBE stresses of the perfect crystal, for its lattice, in the DFT code (1 atoms): 4 s on 16 vCPUs (AMD EPYC).", "RPBE single point, with a search for lower electronic states, in the DFT code, 4 runs (120 to 128 atoms): 15 to 26 s each on one H200.", "r²SCAN relaxation, 7 runs (120 to 121 atoms): 187 to 450 s each on 16 vCPUs (AMD EPYC).", "r²SCAN single point, with a search for lower electronic states, in the DFT code, 2 runs (120 to 121 atoms): 497 to 546 s each on 32 vCPUs (AMD EPYC).", "PBEsol single point, with a search for lower electronic states, in the DFT code, 3 runs (120 to 121 atoms): 374 to 486 s each on 16 vCPUs (AMD EPYC).", "RPBE single point, with a search for lower electronic states, in the DFT code, 3 runs (120 to 121 atoms): 391 to 469 s each on 16 vCPUs (AMD EPYC)."]}